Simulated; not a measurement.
{"material": "P6₃/mmc Ru(10-10) on I4/mcm TlInSe₂(110)", "family": "metals on semiconductors and insulators", "design": {"substrate": "TlInSe2", "film": "Ru", "fit": 1}, "method": "One abrupt interface between two stoichiometric slabs in vacuum, at 0 K, with the film strained to the substrate. Indices are on the axes of each space group's standard setting. Each crystal was relaxed beforehand in r²SCAN+rVV10 in VASP. The learned potential PET-MAD ranked its faces and endings, and with D3 chose the arrangement, and but for magnetic metals and some other magnets set the film's thinning and inner displacements and each slab's far face, which DFT holds as they are. r²SCAN+rVV10 in our DFT code (PAW, 480 eV, dipole correction) relaxed up to 6 Å on each side of the interface, and the same atoms of each slab alone, for up to three pairs of endings. The values are those of the pair with the highest work of separation less the cost of its two cuts, which is the potential's less what the bare slabs gain in DFT. Band edges are those of the unstrained bulk crystals in HSE06, plus any spin–orbit shift, lined up by the atoms' potentials in each slab's middle, and followed to the interface along any field there. The spin–orbit shifts of TlInSe₂ are HSE06's own, on that build. They're how far the whole zone's edges move, against the mean potential, when the coupling is turned on.", "check_against_measurements": {"summary": "The barriers were compared with published measurements on 249 pairs, whatever face was measured and with a pair's two barriers related by its measured gap, and were 0.45 eV off for electrons and 0.53 for holes (root mean square), with the largest misses on wide gaps. Their differences between two substrates under one metal beat predicting none, though for electrons only narrowly without the gaps of over 5 eV, but those between two metals on one substrate didn't: they were 0.44 eV off against 0.38, though 70% of those measured at 0.2 eV or more had the right sign. The works were compared with those of 62 pairs, mostly from liquid drops on ceramics or glass and then raised by 28% (the median by which the solid metals' calculated surface energies exceed their liquids' measured surface tensions), and were 0.76 J/m² too high on average, most of all on nitrides, SiC and diamond, and their differences were worse than predicting none (1.04 against 0.54 J/m²). The dipole is unchecked. Where two metals' barriers were calculated to differ by 0.65 eV or more, the measured difference was typically a third of that, so a ranking of metals is the calculation's, and may not hold in real contacts. The 25 electron barriers that were calculated at 0.6 eV or less, with 1.5 eV or more for holes, were 0.5 eV too low on average. About a fifth of the library was added after this comparison: most of its magnets, ordered alloys and semimetals, every crystal of over 24 atoms, and those with Pr, Nd or a noble gas. Eleven electron barriers with those metals, seven of them Cr's, were then 0.77 eV off, or 0.43 without Cr on BN, which was 2.2 eV too low. Three more were stopped unfinished.", "properties": {"electron barrier": {"bar": "missed, with an error in a change of substrate of 0.63 eV, against a bar of 0.40 and 1.31 for predicting no change", "least_change_taken_as_resolved": "0.65 eV"}, "hole barrier": {"bar": "missed, with an error in a change of substrate of 0.80 eV, against a bar of 0.40 and 1.71 for predicting no change", "least_change_taken_as_resolved": "0.8 eV"}}, "failed": {"a barrier's change between two metals on one substrate": "an error of 0.44 eV, against a bar of 0.40 and 0.38 for predicting no change", "work of separation": "an error in a change of 1.04 J/m², against a bar of 0.45 and 0.54 for predicting no change"}}, "known_limit": "Against measurements of liquid metals on crystals with a gap, this method's works of separation did worse than predicting no change. They are those of ideal, clean faces, and can be many times the measured ones, above all on diamond, SiC and nitrides.", "warnings": ["Nothing tests how far the two crystals would react in time, or whether this interface could be grown. Other faces, endings or oxygen contents can give very different values."], "caution": "Some of these results are doubtful; see the notes after them.", "substrate": {"formula": "TlInSe2", "space_group": "I4/mcm", "lattice_lengths_A": [8.07, 8.07, 6.866], "face": "(110)", "cells_in_the_ending": 1, "outer_planes_before_relaxing": "Tl, Se at 0.9 Å, In₂Se₂ at 2.9 Å (the cut goes through a plane of Tl₂, and leaves it partly filled, with Tl)", "on_the_relaxed_bare_face": "each element's outermost atom lies at a depth of 0.0 Å for Tl, 0.5 Å for Se and 2.5 Å for In", "hse06_gap_eV": 0.9, "r2scan_rvv10_gap_without_spin_orbit_coupling_eV": 0.93, "spin_orbit_coupling_included": true, "bare_ionisation_energy_eV": 4.58, "bare_electron_affinity_eV": 3.68}, "film": {"formula": "Ru", "space_group": "P6_3/mmc", "lattice_lengths_A": [2.699, 2.699, 4.267], "face": "(10-10)", "cells_in_the_ending": 1, "outer_planes_before_relaxing": "Ru, Ru at 0.8 Å, Ru at 2.3 Å", "note": "The lattice lengths are the unstrained crystal's, and the bare levels the strained film's.", "bare_work_function_eV": 4.95}, "fit": "7 cells of Ru(10-10) on 2 of TlInSe₂(110), with [2-42-3] along [1-1-1], in 78.4 Å² and 134 atoms; the film is strained by +1.8% and −4.5% in the plane and +1.2% along its normal", "values": {"electron_barrier_eV": null, "hole_barrier_eV": null, "work_of_separation_J_per_m2": 1.33, "shortest_distance_across_A": 2.41, "interface_dipole_eV": null}, "standard_errors": {"electron_barrier_eV": null, "hole_barrier_eV": null, "interface_dipole_eV": null}, "definitions": {"electron_barrier_eV": "The substrate's conduction edge less the Fermi level.", "hole_barrier_eV": "The Fermi level less the substrate's valence edge.", "work_of_separation_J_per_m2": "The energy to part the interface into two relaxed slabs, with the film still strained.", "shortest_distance_across_A": "The shortest distance between an atom of the substrate and one of the film.", "interface_dipole_eV": "How far joining raises the film's levels against the substrate's, from where a common vacuum level puts them.", "standard_errors": "Rough allowances for tied endings, a field in a slab, charge in r²SCAN's bands or a semimetal's gap on the k-mesh. They aren't statistical, and leave out the method's own error."}, "search": ["the learned potential PET-MAD, with D3's dispersion, relaxed 32 placings, and has a work of separation of 1.41 J/m² for this one", "TlInSe₂ ends, before relaxing and in one cell of its face, in Tl, Se at 0.9 Å, In₂Se₂ at 2.9 Å (the cut goes through a plane of Tl₂, and leaves it partly filled, with Tl)", "Ru ends, before relaxing and in one cell of its face, in Ru, Ru at 0.8 Å, Ru at 2.3 Å"], "other_endings": [], "bonding": "shortest distance across 2.41 Å (Ru–Se, the film's atom first); contacts within 1.17 times their covalent radii and 0.7 Å of both atoms' shortest: Ru–Se 7.7 per nm² at 2.41–2.55 Å, Ru–Tl 8.9 per nm² at 2.65–3.09 Å, Ru–In 1.3 per nm² at 2.70 Å", "structure": {"cell_A": [[6.66, 0.0, 0.0], [0.42, 11.767, 0.0], [0.0, 0.0, 48.0]], "symbols": "Tl Se In In Se Se Se Tl Tl Se In In Se Se Se Tl Tl Se In In Se Se Se Tl Tl Se In In Se Se Se Tl Tl Se In In Se Se Se Tl Tl Se In In Se Se Se Tl Tl Se In In Se Se Se Tl Tl Se In In Se Se Se Tl Ru Ru Ru Ru Ru Ru Ru Ru Ru Ru Ru Ru Ru Ru Ru Ru Ru Ru Ru Ru Ru Ru Ru Ru Ru Ru Ru Ru Ru Ru Ru Ru Ru Ru Ru Ru Ru Ru Ru Ru Ru Ru Ru Ru Ru Ru Ru Ru Ru Ru Ru Ru Ru Ru Ru Ru Ru Ru Ru Ru Ru Ru Ru Ru Ru Ru Ru Ru Ru Ru", "substrate_atoms": 64, "positions_from_the_learned_potential_A": [[2.64, 4.36, 7.18], [4.22, 1.46, 7.7], [3.25, 0.06, 9.66], [5.17, 2.87, 9.67], [4.26, 5.35, 9.69], [1.04, 3.47, 9.71], [4.21, 1.46, 11.66], [0.88, 1.47, 12.56], [2.65, 4.41, 12.56], [5.98, 4.41, 13.43], [5.1, 2.94, 15.41], [3.33, -0.0, 15.41], [2.52, 2.49, 15.41], [5.91, 0.45, 15.41], [5.98, 4.41, 17.4], [2.65, 4.41, 18.27], [0.88, 1.47, 18.27], [4.21, 1.47, 19.14], [3.33, -0.0, 21.12], [5.1, 2.94, 21.12], [4.29, 5.43, 21.12], [1.02, 3.39, 21.12], [4.21, 1.47, 23.1], [0.88, 1.47, 23.97], [2.65, 4.41, 23.97], [5.97, 4.61, 24.81], [5.07, 2.61, 26.19], [3.86, 11.77, 28.06], [2.56, 2.41, 26.71], [5.83, 0.16, 26.62], [6.23, 3.66, 28.42], [0.38, 0.47, 28.99], [6.18, 10.24, 7.18], [1.1, 7.35, 7.7], [6.79, 5.95, 9.66], [2.05, 8.75, 9.67], [1.14, 11.23, 9.69], [4.58, 9.35, 9.71], [1.09, 7.35, 11.66], [4.42, 7.35, 12.56], [6.19, 10.3, 12.56], [2.86, 10.3, 13.43], [1.98, 8.83, 15.41], [6.87, 5.88, 15.41], [6.06, 8.38, 15.41], [2.79, 6.33, 15.41], [2.86, 10.3, 17.4], [6.19, 10.3, 18.27], [4.42, 7.35, 18.27], [1.09, 7.35, 19.14], [6.87, 5.88, 21.12], [1.98, 8.83, 21.12], [1.17, 11.32, 21.12], [4.56, 9.27, 21.12], [1.09, 7.35, 23.1], [4.42, 7.35, 23.97], [6.19, 10.3, 23.97], [3.0, 10.45, 25.72], [1.7, 8.72, 27.0], [6.75, 5.81, 27.08], [5.96, 8.16, 28.1], [2.61, 6.29, 26.55], [2.66, 8.42, 29.53], [3.32, 4.15, 28.81], [1.57, 7.54, 40.82], [3.92, 6.69, 40.13], [2.55, 8.38, 38.6], [4.9, 7.54, 37.81], [1.57, 7.54, 36.23], [3.92, 6.7, 35.43], [2.56, 8.38, 33.85], [4.9, 7.55, 33.06], [1.53, 7.53, 31.55], [3.93, 6.66, 30.81], [2.34, 2.49, 40.82], [4.69, 1.65, 40.13], [3.32, 3.33, 38.6], [5.67, 2.49, 37.81], [2.34, 2.5, 36.23], [4.69, 1.65, 35.44], [3.32, 3.33, 33.87], [5.66, 2.49, 33.08], [2.34, 2.49, 31.56], [4.68, 1.64, 30.8], [6.27, 5.85, 40.82], [1.96, 5.01, 40.13], [0.59, 6.69, 38.6], [2.94, 5.86, 37.81], [6.27, 5.86, 36.23], [1.96, 5.02, 35.45], [0.58, 6.7, 33.88], [2.93, 5.86, 33.08], [6.25, 5.85, 31.55], [1.91, 5.04, 30.87], [0.38, 0.81, 40.82], [3.15, 11.74, 40.13], [1.36, 1.65, 38.6], [3.71, 0.81, 37.81], [0.38, 0.81, 36.23], [3.15, 11.74, 35.44], [1.36, 1.65, 33.88], [3.71, 0.81, 33.06], [0.39, 0.83, 31.62], [2.73, 0.01, 30.69], [4.3, 4.17, 40.82], [6.65, 3.33, 40.13], [5.29, 5.01, 38.6], [0.98, 4.17, 37.81], [4.3, 4.18, 36.23], [6.65, 3.33, 35.44], [5.28, 5.01, 33.87], [0.97, 4.17, 33.1], [4.3, 4.17, 31.58], [6.65, 3.33, 30.79], [5.5, 10.9, 40.82], [1.19, 10.06, 40.13], [6.48, 11.74, 38.6], [2.17, 10.9, 37.81], [5.5, 10.9, 36.23], [1.19, 10.06, 35.42], [6.48, 11.74, 33.86], [2.18, 10.9, 33.06], [5.5, 10.9, 31.53], [1.18, 10.05, 30.8], [3.53, 9.22, 40.82], [5.88, 8.38, 40.13], [4.51, 10.06, 38.6], [6.86, 9.22, 37.81], [3.53, 9.22, 36.23], [5.88, 8.38, 35.44], [4.53, 10.07, 33.88], [6.86, 9.21, 33.06], [3.6, 9.25, 31.57], [5.91, 8.33, 30.68]], "relaxed_positions_A": [[2.64, 4.36, 7.18], [4.22, 1.46, 7.7], [3.25, 0.06, 9.66], [5.17, 2.87, 9.67], [4.26, 5.35, 9.69], [1.04, 3.47, 9.71], [4.21, 1.46, 11.66], [0.88, 1.47, 12.56], [2.65, 4.41, 12.56], [5.98, 4.41, 13.43], [5.1, 2.94, 15.41], [3.33, 0.0, 15.41], [2.52, 2.49, 15.41], [5.91, 0.45, 15.41], [5.98, 4.41, 17.4], [2.65, 4.41, 18.27], [0.88, 1.47, 18.27], [4.21, 1.47, 19.14], [3.33, 0.0, 21.12], [5.1, 2.94, 21.12], [4.29, 5.43, 21.12], [1.02, 3.39, 21.12], [4.21, 1.47, 23.1], [0.88, 1.47, 23.97], [2.65, 4.41, 23.97], [5.96, 4.56, 24.75], [5.05, 2.65, 26.23], [3.81, 11.87, 28.07], [2.55, 2.51, 26.73], [5.81, 0.2, 26.61], [6.27, 3.73, 28.42], [0.3, 0.44, 29.03], [6.18, 10.24, 7.18], [1.1, 7.35, 7.7], [6.79, 5.95, 9.66], [2.05, 8.75, 9.67], [1.14, 11.23, 9.69], [4.58, 9.35, 9.71], [1.09, 7.35, 11.66], [4.42, 7.35, 12.56], [6.19, 10.3, 12.56], [2.86, 10.3, 13.43], [1.98, 8.83, 15.41], [6.87, 5.88, 15.41], [6.06, 8.38, 15.41], [2.79, 6.33, 15.41], [2.86, 10.3, 17.4], [6.19, 10.3, 18.27], [4.42, 7.35, 18.27], [1.09, 7.35, 19.14], [6.87, 5.88, 21.12], [1.98, 8.83, 21.12], [1.17, 11.32, 21.12], [4.56, 9.27, 21.12], [1.09, 7.35, 23.1], [4.42, 7.35, 23.97], [6.19, 10.3, 23.97], [2.97, 10.53, 25.69], [1.7, 8.77, 26.97], [6.71, 5.88, 27.01], [5.97, 8.22, 28.1], [2.59, 6.34, 26.47], [2.7, 8.43, 29.48], [3.45, 4.42, 28.76], [1.58, 7.51, 40.82], [3.93, 6.67, 40.13], [2.56, 8.35, 38.6], [4.91, 7.51, 37.81], [1.58, 7.52, 36.23], [3.92, 6.68, 35.43], [2.57, 8.36, 33.86], [4.92, 7.52, 33.06], [1.54, 7.52, 31.54], [3.92, 6.64, 30.78], [2.35, 2.47, 40.82], [4.7, 1.63, 40.13], [3.33, 3.31, 38.6], [5.68, 2.47, 37.81], [2.35, 2.47, 36.23], [4.69, 1.63, 35.44], [3.33, 3.31, 33.87], [5.68, 2.48, 33.08], [2.37, 2.46, 31.54], [4.7, 1.63, 30.78], [6.27, 5.83, 40.82], [1.97, 4.99, 40.13], [0.6, 6.67, 38.6], [2.95, 5.83, 37.81], [6.28, 5.84, 36.23], [1.97, 5.0, 35.44], [0.59, 6.68, 33.87], [2.94, 5.84, 33.06], [6.26, 5.84, 31.55], [1.91, 5.01, 30.87], [0.39, 0.79, 40.82], [3.16, 11.72, 40.13], [1.37, 1.63, 38.6], [3.72, 0.79, 37.81], [0.39, 0.79, 36.23], [3.16, 11.71, 35.43], [1.38, 1.63, 33.88], [3.72, 0.79, 33.05], [0.39, 0.81, 31.65], [2.72, 0.01, 30.68], [4.31, 4.15, 40.82], [6.66, 3.31, 40.13], [5.29, 4.99, 38.6], [0.98, 4.15, 37.81], [4.31, 4.15, 36.23], [6.66, 3.31, 35.44], [5.29, 4.99, 33.87], [0.97, 4.15, 33.09], [4.32, 4.13, 31.58], [6.66, 3.32, 30.76], [5.5, 10.88, 40.82], [1.19, 10.03, 40.13], [6.49, 11.72, 38.6], [2.17, 10.88, 37.81], [5.5, 10.88, 36.23], [1.2, 10.04, 35.42], [6.49, 11.72, 33.86], [2.19, 10.87, 33.06], [5.51, 10.87, 31.52], [1.2, 10.02, 30.79], [3.54, 9.2, 40.82], [5.89, 8.35, 40.13], [4.52, 10.03, 38.6], [6.87, 9.2, 37.81], [3.54, 9.2, 36.23], [5.89, 8.36, 35.43], [4.54, 10.05, 33.87], [6.88, 9.18, 33.05], [3.61, 9.22, 31.57], [5.92, 8.31, 30.65]], "largest_force_eV_per_A": 0.074}, "notes_on_the_results": {"warnings": ["TlInSe₂'s bare levels, and so the dipole, are those of its partly filled plane, and may be far from a real surface's. So may the line-up, where the crystals hardly bond.", "The Fermi level has reached r²SCAN's own conduction band, whose carriers hold it back, so the barriers are less sure. The edges are read just behind the relaxed atoms.", "The joined cell has rearranged, moving an atom of Tl in TlInSe₂ by 3.2 Å, and another search could end elsewhere.", "The crystals have begun to react or mix, and the values include that. These atoms have lost at least half of their shortest bonds to their own crystal, and are bonded to the other: 1 Se of TlInSe₂ (from In to Ru).", "The comparison with measurements had no search of the whole zone, and took every spin–orbit shift from r²SCAN, so it doesn't test how the edges of TlInSe₂ are found here."], "why_null": "Values of electron_barrier_eV, hole_barrier_eV and interface_dipole_eV that aren't known to be sound are left out."}, "run_times": ["structure search with the learned potential PET-MAD and D3 (134 atoms): 190 s on 16 vCPUs (Intel Xeon).", "r²SCAN+rVV10 potentials and edges of a bulk crystal in our DFT code (8 atoms): 6 s on 16 vCPUs (AMD EPYC).", "HSE06 band edges of a bulk crystal in our DFT code (8 atoms): 34 s on 16 vCPUs (Intel Xeon).", "r²SCAN+rVV10 relaxation of a slab in our DFT code, 3 runs (64 to 134 atoms): 160 to 735 s each on 16 vCPUs (Intel Xeon).", "r²SCAN+rVV10 single point of a slab in our DFT code (134 atoms): 264 s on 60 vCPUs (AMD EPYC).", "r²SCAN+rVV10 single point of a slab in our DFT code, 2 runs (64 to 70 atoms): 123 to 215 s each on 16 vCPUs (Intel Xeon).", "HSE06 band edges of TlInSe₂, at listed points and over the zone, in our DFT code (8 atoms): 14 s on 16 vCPUs (AMD EPYC).", "HSE06 band edges of TlInSe₂ over the zone, without and with spin–orbit coupling, each started from r²SCAN, in our DFT code (8 atoms): 82 s on 16 vCPUs (Intel Xeon)."]}